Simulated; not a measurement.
{"series": "Clean interfaces of W(001) with liners and caps", "what_changes": "the partner, with the strain and turn that fit it", "about": "These values are gathered from the members' own records, and the series may have further members that aren't given here. A pair of members is compared in the methods that have both. The methods disagree on it if two put it in opposite orders, each by more than any stated margin, and it's otherwise too close to tell if one is within that margin. Signs are counted likewise. A percentage is null where the mean size is within the margin. Agreement between methods doesn't show that they're right.", "quantities": [{"quantity": "the work of adhesion, in J/m²", "methods_and_checks": ["The other methods are single points on those structures, scaled to their own volumes of the wire. This sort missed its lab check, of works of adhesion. Differences between pairs were off by 1.35 J/m², or 143% of their measured size. Ours was the weakest of the one to three interfaces that we calculated for a pair. Those are at 0 K, and their bare faces can be far more reactive than real ones, while most measurements were made hot."], "members": [{"member": "coincidence interface of W(001) with TiN(001)", "note": "The searches didn't all end on one form, so a lower one may have been missed. For the cell that is parted in the wire the DFT code warned of changed_order (in r²SCAN+rVV10).", "r²SCAN": 2.47, "r²SCAN+rVV10": 3.07, "PBEsol": 2.65, "RPBE": 1.86}, {"member": "coherent interface of W(001) with TiN(001)", "note": "The partner is strained by up to 5.9%, which a thick film wouldn't be. The searches didn't all end on one form, so a lower one may have been missed.", "r²SCAN": 5.52, "r²SCAN+rVV10": 6.16, "PBEsol": 5.67, "RPBE": 4.66}], "agreement": {"margin": 0.05, "all methods": {"on_each_member's_sign": {"agree": 2, "disagree": 0}, "on_each_pair's_order": {"agree": 1, "disagree": 0}}, "r²SCAN+rVV10 against r²SCAN": {"on_each_member's_sign": {"agree": 2, "disagree": 0}, "on_each_pair's_order": {"agree": 1, "disagree": 0}, "mean_difference": 0.62, "mean_absolute_difference_as_percent_of_the_mean_size": 15.5, "mean_absolute_difference_in_changes_between_members_as_percent_of_their_mean_size": 1.3}, "PBEsol against r²SCAN": {"on_each_member's_sign": {"agree": 2, "disagree": 0}, "on_each_pair's_order": {"agree": 1, "disagree": 0}, "mean_difference": 0.165, "mean_absolute_difference_as_percent_of_the_mean_size": 4.1, "mean_absolute_difference_in_changes_between_members_as_percent_of_their_mean_size": 1.0}, "RPBE against r²SCAN": {"on_each_member's_sign": {"agree": 2, "disagree": 0}, "on_each_pair's_order": {"agree": 1, "disagree": 0}, "mean_difference": -0.735, "mean_absolute_difference_as_percent_of_the_mean_size": 18.4, "mean_absolute_difference_in_changes_between_members_as_percent_of_their_mean_size": 8.2}}}]}